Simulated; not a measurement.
{"series": "Thermal ALD from TiF4 and Al(CH3CH(CH2)CH3)3", "what_changes": "the film or its face", "about": "These values are gathered from the members' own records, and the series may have further members that aren't given here. A pair of members is compared in the methods that have both. The methods disagree on it if two put it in opposite orders, each by more than any stated margin, and it's otherwise too close to tell if one is within that margin. Signs are counted likewise. A percentage is null where the mean size is within the margin. Agreement between methods doesn't show that they're right.", "quantities": [{"quantity": "the width of the film's window of self-limited growth up to 400 °C, in K (25 for each temperature in it)", "methods_and_checks": ["Our own mean-field simulations of thermal ALD on one face of the film, every 25 °C from 50 to 650 °C, with rate constants from plane-wave DFT: rev-vdW-DF2's structures and vibrations, and each functional's single points. Doses are 10 Pa of the precursor for 2 s and 100 Pa of each co-reactant for 10 s. optB88-vdW is close kin to rev-vdW-DF2, and RPBE has no dispersion, which can give a molecule a false barrier to landing. The model has only the film's own surface and buries free carbon only where a quantity says so, so it can miss the decomposition that ends a real window. It assumes that by-products never return, so that an uphill cycle can run, that a dose of Si or B limits itself, and that just one layer of a compound film can react in a cycle, and mixes freely. It also assumes that H and a co-reactant's own species don't crowd the precursor's, though in DFT's layers they do. Many windows rest on that, so a note gives rev-vdW-DF2's value with shared crowding where it differs. Each cycle has its own list of steps, whose choice can change a carbon-bearing precursor's growth hundreds of times, and decide whether there is any. A full layer can jam, since a step's products need their whole size in it, which can give a false lack of growth. Growth can be very sensitive to those sizes: making one residue 7% smaller cut one cycle's a hundredfold, and giving fragments that differ only in H their own sizes, in place of one, moved some onsets by over 200 K, in several functionals alike. Growth counts as the film's where it's near its composition, the precursor doesn't go on depositing with its residues, and no one foreign solid stays favoured, with over one atom a nm² of its foreign elements on the face, through all the doses (in unlimited growth, the precursor's) of the last cycle, or of most of the last ones where they swing. One usually is after some dose, so a real film may be impure. Growth doesn't count as self-limited where a longer dose of the precursor, or of a co-reactant with Al or Zn, was found to raise the deposit steeply, to several layers. All four functionals put every checked deposition from a halide, a carbonyl or RuO4 too far uphill, by about half of its enthalpy's mean size, so a lack of growth, or etching, may be false even where they agree. This model missed our pass mark against published processes (70% of each outcome right, and temperatures within 50 K, better than guessing their median and 75% in order). So did an earlier version, whose cases guided its changes. It ran at its own doses, on flat faces, and is fitted to no case, but wasn't built blind to any. Growth counted, self-limited or not, at any temperature that the paper tried, unless one foreign solid stayed favoured. The figures are rev-vdW-DF2's. Its new cases are too few for a pass. Of 6 processes that grew the metal, it grew it in 3, but all of those are just old cases with one more dose. In 6 that grew an oxide or a nitride, it grew no metal, but nothing else either. For 7 precursors, its temperatures of decomposition were a mean 219 K from the published ones (42% of the absolute temperature; +162 K with its sign), or 120 K (23%; +40 K) if their carbon can become graphite, against 85 K for guessing their median. Many of the published ones are only upper bounds, and one is disputed. On the old cases, which are no test of the changes, it grew the metal in 19 of the 24 that did (RPBE in 4, and rev-vdW-DF2 in 2 if every adsorbate crowds every other), and wrongly in 3 of the 11 that didn't. It was off by 78 K (16%; +58 K) in 18 lowest reported temperatures of growth, against 47 K for guessing, and by 267 K (50%; +255 K) in 8 of decomposition, or 126 K (24%; +37 K) with graphite, against 86 K. Temperatures outside 50 to 650 °C count as those ends, and without graphite 9 of the 15 precursors didn't decompose below 650 °C. Most of the processes that grew the metal burn the ligands of Ru, Rh or Ir, and none confirms the model's growth from a chloride, or of a silicide or an aluminide. The model also missed our pass mark on published processes for Co, Cu, Ni, Pt, W and four nitrides, with no silicide or aluminide among them. They were listed beforehand, but the model was then changed after runs on closely related cycles, and a few weren't calculated. In rev-vdW-DF2 it grew the metal in 13 of 15 that did (7 if every adsorbate crowds every other, and 4 in RPBE), though two of those were only a Cu precursor's own decomposition. The count stayed at 13 until more of nitrogen's steps were added, which made it 14, but that came after these results had been seen, so the gain is no test. It grew the metal in just 2 of 12 more that had been set aside as poorer tests. It grew a conducting nitride in 2 of 10 that did, and only from 450 °C. Of 28 that gave an oxide, another nitride or nothing, it wrongly grew the conductor in 11 (4 with that crowding), and nothing in 14. With O₂ or O₃ as the only co-reactant, all 12 processes of Co, Cu, Ni and W really gave oxides, but it gave the metal in 7. It was off by a mean 122 K (23% of the absolute temperature; +89 K with its sign) in 11 lowest reported temperatures of growth, most of all on the nitrides, against 79 K for guessing their median. In 11 temperatures of decomposition, many only bounds and none on Cu or Ni, it was off by 264 K (51%; +264 K), or 135 K (26%; +84 K) with graphite, against 66 K. Those figures count as 650 °C the 2 that didn't grow below that, and the 7 that didn't decompose (1 with graphite)."], "members": [{"member": "Al₃Ti(110)", "note": "AlF or AlF3 or TiF3 leaves as fast as its vapour pressure in the model allows at 275 to 450 °C in rev-vdW-DF2; 375 to 625 °C in r²SCAN+rVV10; 275 to 450 °C in optB88-vdW; 150 °C in RPBE. That rate is an upper bound, and the pressure can be several powers of ten off, so any etching, onset or end of growth there is unsure. Up to 400 °C the film is etched as TiF3 in only some functionals (250 to 400 °C in RPBE), so that may be their error. At 250 °C that gas's vapour pressure is about 1e-7 Pa in rev-vdW-DF2, 1e-10 Pa in r²SCAN+rVV10, 1e-9 Pa in optB88-vdW and 1e1 Pa in RPBE. In rev-vdW-DF2 at 225 to 400 °C a dose converts or removes nearly all of the main solid in the one layer within reach, so with a deeper reach it might go on.", "rev-vdW-DF2": 0.0, "r²SCAN+rVV10": 0.0, "optB88-vdW": 0.0, "RPBE": 0.0}, {"member": "γ-TiAl(110)", "note": "AlF or AlF3 or TiF3 leaves as fast as its vapour pressure in the model allows at 275 to 325 and 375 °C in rev-vdW-DF2; 375 to 600 °C in r²SCAN+rVV10; 325 to 400 °C in optB88-vdW. That rate is an upper bound, and the pressure can be several powers of ten off, so any etching, onset or end of growth there is unsure. Up to 400 °C the film is etched as TiF3 in only some functionals (250 to 400 °C in RPBE), so that may be their error. At 250 °C that gas's vapour pressure is about 1e-7 Pa in rev-vdW-DF2, 1e-10 Pa in r²SCAN+rVV10, 1e-9 Pa in optB88-vdW and 1e1 Pa in RPBE. Near or below the simulated amounts of C*, DFT's layers rebuild the face or react, so their saturation is unsure, and a real face may go on reacting.", "rev-vdW-DF2": 0.0, "r²SCAN+rVV10": 0.0, "optB88-vdW": 0.0, "RPBE": 0.0}], "agreement": {"margin": 25.0, "all methods but RPBE": {"on_each_member's_sign": {"agree": 0, "disagree": 0, "too_close_to_tell": 2}, "on_each_pair's_order": {"agree": 0, "disagree": 0, "too_close_to_tell": 1}}, "all methods": {"on_each_member's_sign": {"agree": 0, "disagree": 0, "too_close_to_tell": 2}, "on_each_pair's_order": {"agree": 0, "disagree": 0, "too_close_to_tell": 1}}, "r²SCAN+rVV10 against rev-vdW-DF2": {"on_each_member's_sign": {"agree": 0, "disagree": 0, "too_close_to_tell": 2}, "on_each_pair's_order": {"agree": 0, "disagree": 0, "too_close_to_tell": 1}, "mean_difference": 0.0, "mean_absolute_difference_as_percent_of_the_mean_size": null, "mean_absolute_difference_in_changes_between_members_as_percent_of_their_mean_size": null}, "optB88-vdW against rev-vdW-DF2": {"on_each_member's_sign": {"agree": 0, "disagree": 0, "too_close_to_tell": 2}, "on_each_pair's_order": {"agree": 0, "disagree": 0, "too_close_to_tell": 1}, "mean_difference": 0.0, "mean_absolute_difference_as_percent_of_the_mean_size": null, "mean_absolute_difference_in_changes_between_members_as_percent_of_their_mean_size": null}, "RPBE against rev-vdW-DF2": {"on_each_member's_sign": {"agree": 0, "disagree": 0, "too_close_to_tell": 2}, "on_each_pair's_order": {"agree": 0, "disagree": 0, "too_close_to_tell": 1}, "mean_difference": 0.0, "mean_absolute_difference_as_percent_of_the_mean_size": null, "mean_absolute_difference_in_changes_between_members_as_percent_of_their_mean_size": null}}}]}